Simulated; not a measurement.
{"series": "Pairs of a vacancy of C with a defect on a site of C in diamond, at the charge +1", "what_changes": "the partner", "about": "These values are gathered from the members' own records, and the series may have further members that aren't given here. A pair of members is compared in the methods that have both. The methods disagree on it if two put it in opposite orders, each by more than any stated margin, and it's otherwise too close to tell if one is within that margin. Signs are counted likewise. A percentage is null where the mean size is within the margin. Agreement between methods doesn't show that they're right.", "quantities": [{"quantity": "the relaxation volume with the Fermi level tied to the conduction band's edge, in Å³", "methods_and_checks": ["Plane-wave PAW DFT, from supercells' stresses, with each method on its own lattice. Against measurements, and as a share of their mean size, HSE06 missed the volumes of 12 dopants in Si, Ge, GaAs and diamond by 20% on average, the pressure shifts of 16 levels in Si, Ge, GaAs and InP by 19%, and the traceless dipoles of 6 defects in Si and diamond by 26%, with every clear sign right. Most of those levels' shifts are largely the band's own. No other host was checked, and so no oxide or nitride."], "members": [{"member": "As on a site of C", "HSE06": 6.1, "DD-r²SCAN": 6.2, "r²SCAN": 6.3}, {"member": "B on a site of C", "HSE06": 2.4, "DD-r²SCAN": 2.4, "r²SCAN": 2.5}, {"member": "N on a site of C", "HSE06": 0.4, "r²SCAN": 0.6, "HSEsol": 0.4}, {"member": "O on a site of C", "HSE06": 1.6, "DD-r²SCAN": 1.8, "r²SCAN": 1.8}], "agreement": {"margin": 0.7, "all methods": {"on_each_member's_sign": {"agree": 3, "disagree": 0, "too_close_to_tell": 1}, "on_each_pair's_order": {"agree": 5, "disagree": 0, "too_close_to_tell": 1}}, "r²SCAN against HSE06": {"on_each_member's_sign": {"agree": 3, "disagree": 0, "too_close_to_tell": 1}, "on_each_pair's_order": {"agree": 5, "disagree": 0, "too_close_to_tell": 1}, "mean_difference": 0.175, "mean_absolute_difference_as_percent_of_the_mean_size": 6.7, "mean_absolute_difference_in_changes_between_members_as_percent_of_their_mean_size": 1.7}, "DD-r²SCAN against HSE06": {"on_each_member's_sign": {"agree": 3, "disagree": 0}, "on_each_pair's_order": {"agree": 2, "disagree": 0, "too_close_to_tell": 1}, "mean_difference": 0.1, "mean_absolute_difference_as_percent_of_the_mean_size": 3.0, "mean_absolute_difference_in_changes_between_members_as_percent_of_their_mean_size": 4.4}}}]}